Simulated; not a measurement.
{"material": "Fm-3m Ag(100) on Ima2 Ba₂In₂O₅(100)", "family": "metals on semiconductors and insulators", "design": {"substrate": "Ba2In2O5", "film": "Ag", "fit": 1}, "method": "One abrupt interface between two stoichiometric slabs in vacuum, at 0 K, with the film strained to the substrate. Indices are on the axes of each space group's standard setting. Each crystal was relaxed beforehand in r²SCAN+rVV10 in VASP. The learned potential PET-MAD ranked its faces and endings, and with D3 chose the arrangement, and but for magnetic metals and some other magnets set the film's thinning and inner displacements and each slab's far face, which DFT holds as they are. r²SCAN+rVV10 in our DFT code (PAW, 480 eV, dipole correction) relaxed up to 6 Å on each side of the interface, and the same atoms of each slab alone, for up to three pairs of endings. The values are those of the pair with the highest work of separation less the cost of its two cuts, which is the potential's less what the bare slabs gain in DFT. Band edges are those of the unstrained bulk crystals in HSE06, plus any spin–orbit shift from r²SCAN in VASP, lined up by the atoms' potentials in each slab's middle, and followed to the interface along any field there.", "check_against_measurements": {"summary": "The barriers were compared with published measurements on 249 pairs, whatever face was measured and with a pair's two barriers related by its measured gap, and were 0.45 eV off for electrons and 0.53 for holes (root mean square), with the largest misses on wide gaps. Their differences between two substrates under one metal beat predicting none, though for electrons only narrowly without the gaps of over 5 eV, but those between two metals on one substrate didn't: they were 0.44 eV off against 0.38, though 70% of those measured at 0.2 eV or more had the right sign. The works were compared with those of 62 pairs, mostly from liquid drops on ceramics or glass and then raised by 28% (the median by which the solid metals' calculated surface energies exceed their liquids' measured surface tensions), and were 0.76 J/m² too high on average, most of all on nitrides, SiC and diamond, and their differences were worse than predicting none (1.04 against 0.54 J/m²). The dipole is unchecked. Where two metals' barriers were calculated to differ by 0.65 eV or more, the measured difference was typically a third of that, so a ranking of metals is the calculation's, and may not hold in real contacts. The 25 electron barriers that were calculated at 0.6 eV or less, with 1.5 eV or more for holes, were 0.5 eV too low on average. About a fifth of the library was added after this comparison: most of its magnets, ordered alloys and semimetals, every crystal of over 24 atoms, and those with Pr, Nd or a noble gas. Eleven electron barriers with those metals, seven of them Cr's, were then 0.77 eV off, or 0.43 without Cr on BN, which was 2.2 eV too low. Three more were stopped unfinished.", "properties": {"electron barrier": {"bar": "missed, with an error in a change of substrate of 0.63 eV, against a bar of 0.40 and 1.31 for predicting no change", "least_change_taken_as_resolved": "0.65 eV"}, "hole barrier": {"bar": "missed, with an error in a change of substrate of 0.80 eV, against a bar of 0.40 and 1.71 for predicting no change", "least_change_taken_as_resolved": "0.8 eV"}}, "failed": {"a barrier's change between two metals on one substrate": "an error of 0.44 eV, against a bar of 0.40 and 0.38 for predicting no change", "work of separation": "an error in a change of 1.04 J/m², against a bar of 0.45 and 0.54 for predicting no change"}}, "known_limit": "Against measurements of liquid metals on crystals with a gap, this method's works of separation did worse than predicting no change. They are those of ideal, clean faces, and can be many times the measured ones, above all on diamond, SiC and nitrides. Our DFT code often warns that a k-mesh, which is shifted off Γ, lacks the crystal's symmetry. For 107 bulk crystals with that warning, the HSE06 gaps were within 0.1 eV of VASP's. Its effect on the slabs is untested.", "warnings": ["Nothing tests how far the two crystals would react in time, or whether this interface could be grown. Other faces, endings or oxygen contents can give very different values."], "caution": "Some of these results are doubtful; see the notes after them.", "substrate": {"formula": "Ba2In2O5", "space_group": "Ima2", "lattice_lengths_A": [16.691, 6.109, 5.96], "face": "(100)", "cells_in_the_ending": 1, "outer_planes_before_relaxing": "InO, O₂ at 1.9 Å, Ba₂ at 2.4 Å (the cut goes through a plane of In₂O₂, and leaves it partly filled, with InO)", "on_the_relaxed_bare_face": "each element's outermost atom lies at a depth of 0.0 Å for O, 0.1 Å for In and 2.3 Å for Ba", "hse06_gap_eV": 2.18, "r2scan_rvv10_gap_without_spin_orbit_coupling_eV": 1.34, "spin_orbit_coupling_included": true, "bare_ionisation_energy_eV": 5.67, "bare_electron_affinity_eV": 3.49}, "film": {"formula": "Ag", "space_group": "Fm-3m", "lattice_lengths_A": [4.083, 4.083, 4.083], "face": "(100)", "cells_in_the_ending": 1, "outer_planes_before_relaxing": "Ag, Ag at 2.0 Å", "note": "The lattice lengths are the unstrained crystal's, and the bare levels the strained film's.", "bare_work_function_eV": 4.29}, "fit": "9 cells of Ag(100) on 2 of Ba₂In₂O₅(100), with [01-1] along [01-1], in 72.8 Å² and 162 atoms; the film is strained by −0.2% and −2.7% in the plane and +2.1% along its normal", "values": {"electron_barrier_eV": 1.18, "hole_barrier_eV": 1.0, "work_of_separation_J_per_m2": 0.98, "shortest_distance_across_A": 2.06, "interface_dipole_eV": -0.38}, "standard_errors": {}, "definitions": {"electron_barrier_eV": "The substrate's conduction edge less the Fermi level.", "hole_barrier_eV": "The Fermi level less the substrate's valence edge.", "work_of_separation_J_per_m2": "The energy to part the interface into two relaxed slabs, with the film still strained.", "shortest_distance_across_A": "The shortest distance between an atom of the substrate and one of the film.", "interface_dipole_eV": "How far joining raises the film's levels against the substrate's, from where a common vacuum level puts them."}, "search": ["the learned potential PET-MAD, with D3's dispersion, relaxed 32 placings, and has a work of separation of 1.03 J/m² for this one", "Ba₂In₂O₅ ends, before relaxing and in one cell of its face, in InO, O₂ at 1.9 Å, Ba₂ at 2.4 Å (the cut goes through a plane of In₂O₂, and leaves it partly filled, with InO)"], "other_endings": [], "bonding": "shortest distance across 2.06 Å (Ag–O, the film's atom first); contacts within 1.17 times their covalent radii and 0.7 Å of both atoms' shortest: Ag–O 8.2 per nm² at 2.06–2.27 Å, Ag–In 8.2 per nm² at 2.64–3.33 Å", "structure": {"cell_A": [[5.96, 6.109, 0.0], [-5.96, 6.109, 0.0], [0.0, 0.0, 51.2]], "symbols": "In O O O Ba Ba O O In In O O Ba Ba O O In In O O O O Ba Ba O O In In O O Ba Ba O O In In O O O O Ba Ba O O In In O O Ba Ba O O In O In O O O Ba Ba O O In In O O Ba Ba O O In In O O O O Ba Ba O O In In O O Ba Ba O O In In O O O O Ba Ba O O In In O O Ba Ba O O In O Ag Ag Ag Ag Ag Ag Ag Ag Ag Ag Ag Ag Ag Ag Ag Ag Ag Ag Ag Ag Ag Ag Ag Ag Ag Ag Ag Ag Ag Ag Ag Ag Ag Ag Ag Ag Ag Ag Ag Ag Ag Ag Ag Ag Ag Ag Ag Ag Ag Ag Ag Ag Ag Ag", "substrate_atoms": 108, "positions_from_the_learned_potential_A": [[2.97, 5.39, 7.36], [3.0, 3.66, 6.66], [-3.03, 6.49, 8.95], [-0.18, 8.88, 9.43], [-0.02, 6.33, 9.76], [-2.91, 9.04, 9.64], [1.51, 4.61, 11.4], [4.45, 4.67, 11.44], [-3.01, 6.11, 11.7], [-0.02, 9.21, 11.47], [-4.48, 7.63, 11.67], [-1.54, 7.62, 11.72], [-0.0, 12.13, 13.39], [2.98, 3.14, 13.39], [2.82, 5.78, 13.86], [-0.16, 9.49, 13.86], [0.15, 2.68, 15.75], [-2.83, 6.49, 15.75], [-3.76, 8.36, 15.75], [-0.78, 6.91, 15.75], [-0.16, 9.49, 17.64], [2.82, 5.78, 17.64], [2.98, 3.14, 18.1], [-0.0, 12.13, 18.1], [-1.5, 7.61, 19.79], [1.48, 1.55, 19.79], [-0.03, 9.16, 19.92], [-3.01, 6.11, 19.92], [4.46, 4.61, 20.05], [1.48, 4.56, 20.05], [-2.98, 9.08, 21.74], [-0.0, 6.2, 21.74], [-0.16, 8.84, 22.2], [-3.14, 6.44, 22.2], [3.13, 5.73, 24.09], [0.15, 3.43, 24.09], [-0.78, 11.42, 24.09], [2.2, 3.86, 24.09], [-3.14, 6.44, 25.98], [-0.16, 8.84, 25.98], [-0.0, 6.2, 26.45], [-2.98, 9.08, 26.45], [1.46, 4.58, 28.12], [4.45, 4.61, 28.15], [-3.0, 6.1, 28.25], [-0.03, 9.17, 28.29], [1.47, 1.52, 28.4], [-1.5, 7.6, 28.37], [5.93, 6.12, 30.07], [2.94, 3.07, 30.19], [2.89, 5.87, 30.52], [-0.06, 9.28, 30.46], [-2.8, 6.17, 32.52], [-3.26, 8.2, 32.68], [-2.99, 5.39, 7.36], [-2.96, 3.66, 6.66], [2.93, 6.49, 8.95], [-0.18, 2.77, 9.43], [-0.02, 0.22, 9.76], [3.05, 9.04, 9.64], [-4.45, 4.61, 11.4], [-1.51, 4.67, 11.44], [2.95, 6.11, 11.7], [-0.02, 3.1, 11.47], [1.48, 7.63, 11.67], [4.42, 7.62, 11.72], [-0.0, 6.02, 13.39], [-2.98, 3.14, 13.39], [-3.14, 5.78, 13.86], [-0.16, 3.38, 13.86], [0.15, 8.78, 15.75], [3.13, 6.49, 15.75], [2.2, 8.36, 15.75], [-0.78, 0.8, 15.75], [-0.16, 3.38, 17.64], [-3.14, 5.78, 17.64], [-2.98, 3.14, 18.1], [-0.0, 6.02, 18.1], [4.46, 7.61, 19.79], [1.48, 7.66, 19.79], [-0.03, 3.05, 19.92], [2.95, 6.11, 19.92], [-1.5, 4.61, 20.05], [1.48, 10.66, 20.05], [2.98, 9.08, 21.74], [-0.0, 0.09, 21.74], [-0.16, 2.73, 22.2], [2.82, 6.44, 22.2], [-2.83, 5.73, 24.09], [0.15, 9.54, 24.09], [-0.78, 5.31, 24.09], [-3.76, 3.86, 24.09], [2.82, 6.44, 25.98], [-0.16, 2.73, 25.98], [-0.0, 0.09, 26.45], [2.98, 9.08, 26.45], [1.45, 10.71, 28.16], [-1.51, 4.59, 28.12], [2.94, 6.09, 28.25], [-0.03, 3.05, 28.28], [1.48, 7.64, 28.38], [4.46, 7.6, 28.4], [-0.03, 6.03, 30.03], [2.96, 9.17, 30.17], [-2.95, 5.86, 30.52], [-0.04, 3.24, 30.45], [2.72, 6.18, 32.52], [3.15, 8.21, 32.68], [1.87, 5.67, 44.54], [-0.12, 5.66, 42.49], [1.88, 5.67, 40.4], [-0.11, 5.65, 38.27], [1.96, 5.72, 36.07], [-0.09, 5.68, 33.96], [3.86, 7.7, 44.54], [1.87, 7.7, 42.49], [3.86, 7.7, 40.4], [1.91, 7.68, 38.31], [3.91, 7.72, 36.06], [1.39, 8.12, 34.15], [-0.12, 3.63, 44.54], [-2.1, 3.63, 42.49], [-0.11, 3.63, 40.4], [-2.05, 3.65, 38.27], [-0.11, 3.66, 36.04], [-2.27, 3.76, 34.1], [-2.1, 9.74, 44.54], [1.87, 3.63, 42.49], [-2.1, 9.74, 40.4], [1.83, 3.64, 38.28], [-2.11, 9.69, 36.39], [2.05, 3.72, 34.09], [-0.12, 11.77, 44.54], [3.86, 5.66, 42.49], [-0.11, 11.78, 40.4], [3.81, 5.68, 38.35], [-0.13, 11.81, 36.51], [4.52, 5.17, 34.24], [-4.09, 7.7, 44.54], [-0.12, 1.59, 42.49], [-4.09, 7.7, 40.4], [-0.12, 1.66, 38.3], [-4.15, 7.72, 36.08], [-0.11, 3.13, 32.57], [-0.12, 7.7, 44.54], [-2.1, 7.7, 42.49], [-0.11, 7.7, 40.4], [-2.13, 7.67, 38.32], [-0.1, 7.67, 36.35], [-1.48, 8.21, 34.08], [1.87, 9.74, 44.54], [-0.12, 9.74, 42.49], [1.88, 9.74, 40.4], [-0.11, 9.71, 38.4], [1.87, 9.73, 36.38], [0.06, 9.86, 32.44], [-2.1, 5.67, 44.54], [-4.09, 5.66, 42.49], [-2.1, 5.67, 40.4], [-4.05, 5.69, 38.34], [-2.16, 5.74, 36.08], [-4.64, 5.34, 34.29]], "relaxed_positions_A": [[2.97, 5.39, 7.36], [3.0, 3.66, 6.66], [-3.03, 6.49, 8.95], [-0.18, 8.88, 9.43], [-0.02, 6.33, 9.76], [-2.91, 9.04, 9.64], [1.51, 4.61, 11.4], [4.45, 4.67, 11.44], [-3.01, 6.11, 11.7], [-0.02, 9.21, 11.47], [-4.48, 7.63, 11.67], [-1.54, 7.62, 11.72], [-0.0, 12.13, 13.39], [2.98, 3.14, 13.39], [2.82, 5.78, 13.86], [-0.16, 9.49, 13.86], [0.15, 2.68, 15.75], [-2.83, 6.49, 15.75], [-3.76, 8.36, 15.75], [-0.78, 6.91, 15.75], [-0.16, 9.49, 17.64], [2.82, 5.78, 17.64], [2.98, 3.14, 18.1], [-0.0, 12.13, 18.1], [-1.5, 7.61, 19.79], [1.48, 1.55, 19.79], [-0.03, 9.16, 19.92], [-3.01, 6.11, 19.92], [4.46, 4.61, 20.05], [1.48, 4.56, 20.05], [-2.98, 9.08, 21.74], [-0.0, 6.2, 21.74], [-0.16, 8.84, 22.2], [-3.14, 6.44, 22.2], [3.13, 5.73, 24.09], [0.15, 3.43, 24.09], [-0.78, 11.42, 24.09], [2.2, 3.86, 24.09], [-3.14, 6.44, 25.98], [-0.16, 8.84, 25.98], [-0.0, 6.2, 26.45], [-2.98, 9.08, 26.45], [1.45, 4.59, 28.14], [4.45, 4.62, 28.16], [-3.0, 6.1, 28.24], [-0.03, 9.18, 28.28], [1.49, 1.53, 28.4], [-1.49, 7.61, 28.39], [5.94, 6.12, 30.07], [2.96, 3.08, 30.17], [2.85, 5.88, 30.52], [-0.05, 9.4, 30.46], [-2.87, 6.17, 32.53], [-3.2, 8.22, 32.64], [-2.99, 5.39, 7.36], [-2.96, 3.66, 6.66], [2.93, 6.49, 8.95], [-0.18, 2.77, 9.43], [-0.02, 0.22, 9.76], [3.05, 9.04, 9.64], [-4.45, 4.61, 11.4], [-1.51, 4.67, 11.44], [2.95, 6.11, 11.7], [-0.02, 3.1, 11.47], [1.48, 7.63, 11.67], [4.42, 7.62, 11.72], [-0.0, 6.02, 13.39], [-2.98, 3.14, 13.39], [-3.14, 5.78, 13.86], [-0.16, 3.38, 13.86], [0.15, 8.78, 15.75], [3.13, 6.49, 15.75], [2.2, 8.36, 15.75], [-0.78, 0.8, 15.75], [-0.16, 3.38, 17.64], [-3.14, 5.78, 17.64], [-2.98, 3.14, 18.1], [-0.0, 6.02, 18.1], [4.46, 7.61, 19.79], [1.48, 7.66, 19.79], [-0.03, 3.05, 19.92], [2.95, 6.11, 19.92], [-1.5, 4.61, 20.05], [1.48, 10.66, 20.05], [2.98, 9.08, 21.74], [-0.0, 0.09, 21.74], [-0.16, 2.73, 22.2], [2.82, 6.44, 22.2], [-2.83, 5.73, 24.09], [0.15, 9.54, 24.09], [-0.78, 5.31, 24.09], [-3.76, 3.86, 24.09], [2.82, 6.44, 25.98], [-0.16, 2.73, 25.98], [-0.0, 0.09, 26.45], [2.98, 9.08, 26.45], [1.46, 10.72, 28.17], [-1.5, 4.6, 28.13], [2.94, 6.1, 28.24], [-0.03, 3.05, 28.27], [1.48, 7.65, 28.38], [4.46, 7.6, 28.39], [-0.03, 6.03, 30.05], [2.96, 9.19, 30.15], [-2.91, 5.88, 30.52], [-0.05, 3.2, 30.45], [2.82, 6.18, 32.52], [3.04, 8.24, 32.63], [1.87, 5.64, 44.52], [-0.12, 5.63, 42.47], [1.87, 5.64, 40.38], [-0.11, 5.61, 38.26], [1.95, 5.68, 36.07], [-0.11, 5.66, 34.02], [3.85, 7.67, 44.52], [1.87, 7.67, 42.47], [3.86, 7.67, 40.38], [1.91, 7.65, 38.3], [3.9, 7.68, 36.06], [1.4, 8.07, 34.19], [-0.12, 3.6, 44.52], [-2.11, 3.6, 42.47], [-0.11, 3.6, 40.38], [-2.05, 3.62, 38.25], [-0.1, 3.59, 36.01], [-2.25, 3.71, 34.11], [-2.11, 9.71, 44.52], [1.87, 3.6, 42.47], [-2.1, 9.71, 40.38], [1.83, 3.61, 38.26], [-2.11, 9.66, 36.39], [2.06, 3.7, 34.11], [-0.12, 11.74, 44.52], [3.85, 5.63, 42.47], [-0.11, 11.75, 40.38], [3.81, 5.65, 38.32], [-0.13, 11.8, 36.5], [4.51, 5.14, 34.27], [-4.09, 7.67, 44.52], [-0.12, 1.56, 42.47], [-4.09, 7.67, 40.38], [-0.12, 1.63, 38.29], [-4.13, 7.68, 36.07], [-0.09, 3.27, 32.53], [-0.12, 7.67, 44.52], [-2.11, 7.67, 42.47], [-0.11, 7.67, 40.38], [-2.13, 7.64, 38.31], [-0.11, 7.63, 36.36], [-1.5, 8.17, 34.12], [1.87, 9.71, 44.52], [-0.12, 9.71, 42.47], [1.87, 9.71, 40.38], [-0.11, 9.69, 38.39], [1.87, 9.68, 36.38], [0.07, 9.78, 32.48], [-2.11, 5.64, 44.52], [-4.09, 5.63, 42.47], [-2.1, 5.64, 40.38], [-4.04, 5.65, 38.32], [-2.16, 5.68, 36.09], [-4.63, 5.29, 34.32]], "largest_force_eV_per_A": 0.039}, "notes_on_the_results": {"warnings": ["Ba₂In₂O₅'s bare levels, and so the dipole, are those of its partly filled plane, and may be far from a real surface's. So may the line-up, where the crystals hardly bond.", "The joined cell has rearranged, moving an atom of Ag in Ag by 2.3 Å, and another search could end elsewhere.", "The crystals have begun to react or mix, and the values include that. These atoms have lost at least half of their shortest bonds to their own crystal, and are bonded to the other: 2 Ag of Ag (from Ag to O).", "Alone, the slab of Ba₂In₂O₅ has rearranged, moving an atom of In by 3.6 Å. Its bare levels are that slab's, and the work is measured against it."]}, "run_times": ["structure search with the learned potential PET-MAD and D3 (162 atoms): 515 s on 16 vCPUs (AMD EPYC).", "r²SCAN+rVV10 potentials and edges of a bulk crystal in our DFT code (18 atoms): 17 s on 16 vCPUs (AMD EPYC).", "HSE06 band edges of a bulk crystal in our DFT code (18 atoms): 14 s on 60 vCPUs (AMD EPYC).", "r²SCAN+rVV10 relaxation of a slab in our DFT code, 3 runs (54 to 162 atoms): 27 to 492 s each on 16 vCPUs (AMD EPYC).", "r²SCAN+rVV10 single point of a slab in our DFT code (162 atoms): 319 s on 60 vCPUs (AMD EPYC).", "r²SCAN+rVV10 single point of a slab in our DFT code, 2 runs (54 to 108 atoms): 34 to 209 s each on 16 vCPUs (AMD EPYC, Intel Xeon)."]}